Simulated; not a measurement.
{"formula": "Ba5Sn2As6", "space_group": "Pbam", "property": "band gap", "method": {"name": "HSE06, without phonons or spin–orbit coupling, but for the values that name the coupling", "program": "dft", "known_error": "In our tests on 27 semiconductors to which it gave under 1 eV, HSE06 missed the measured gap by 0.2 eV on average."}, "notes": ["The change that spin–orbit coupling makes to the gap is from HSE06 made self-consistent with it.", "In our tests on 16 gaps under 4 eV, HSE06 with the coupling was 0.2 eV narrower than measured on average, and it can be 1 eV narrower in an ionic crystal."], "caution": "The crystal's structure or ground state is in some doubt; see the notes after the results.", "values": {"band_gap_eV": 0.53, "gap_type": "direct", "valence_top_at": "Γ", "conduction_bottom_at": "Γ", "least_direct_gap_eV": 0.53, "band_gap_with_spin_orbit_eV": 0.47, "least_direct_gap_with_spin_orbit_eV": 0.47}, "structure": {"cell": {"a": 13.071, "b": 14.835, "c": 4.365}, "sites": [["Ba", "2a", 0, 0, 0], ["Ba", "4g", 0.1202, 0.2398, 0], ["Ba", "4g", 0.1261, 0.5694, 0], ["Sn", "4h", 0.2178, 0.8986, 0.5], ["As", "4g", 0.1392, 0.8102, 0], ["As", "4h", 0.0821, 0.3978, 0.5], ["As", "4h", 0.1744, 0.0722, 0.5]], "relaxed_in": "r²SCAN+rVV10", "starting_structure": "a guess, made by putting other elements into another crystal's structure, and relaxing or resizing it with learned potentials"}, "ground_state": {"method": "r²SCAN+rVV10", "program": "dft", "energy_above_hull_meV_per_atom": 0, "band_gap_eV": 0.23, "band_gap_with_spin_orbit_eV": 0.19, "magnetic_order": "none"}, "notes_on_the_results": {"notes": ["The coupling changes the ground state's gap by at most a third, and on average narrows its direct gaps by under a third of the least one, so the bands are taken not to be inverted by it.", "The remaining notes are on the crystal's structure and ground state.", "The ground state's band edges weren't searched for again with spin–orbit coupling, so its gap with that may be too wide."]}, "run_times": {"this_property": ["HSE06 single point with band energies, 4 runs (26 atoms): from 54 s (10 k-points, bands at 5 k-points) to 72 s (12 k-points, bands at 4 k-points) on 32 vCPUs (Intel Xeon), summing to 4.3 min.", "HSE06+SOC single point (26 atoms, 12 k-points): 4.5 min on 32 vCPUs (Intel Xeon).", "HSE06+SOC single point with band energies (26 atoms, 12 k-points, bands at 4 k-points): 9.7 min on 32 vCPUs (Intel Xeon).", "Together these used 9.8 vCPU-hours."]}}